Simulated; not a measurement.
{"series": "Ordered monolayers: R–SH → RS* + ½ H₂; bare TiN(100); 2.80 molecules per nm²", "what_changes": "the tail", "about": "These values are gathered from the members' own records, and the series may have further members that aren't given here. A pair of members is compared in the methods that have both. The methods disagree on it if two put it in opposite orders, each by more than any stated margin, and it's otherwise too close to tell if one is within that margin. Signs are counted likewise. A percentage is null where the mean size is within the margin. Agreement between methods doesn't show that they're right.", "quantities": [{"quantity": "the energy of the equation, per molecule, in eV", "methods_and_checks": ["Plane-wave PAW DFT in VASP 6.6.1, at 0 K with no vibrations. rev-vdW-DF2 relaxed the structures, and r²SCAN+rVV10, optB88-vdW and BEEF-vdW are single points on those. These calculations missed our marks against measured monolayers, as their changes of work function are off by 69 to 87%, mostly too negative, and their energies are unchecked. A second, harder search of 55 random layers found a packing over 0.1 eV lower for 3 of them, by up to 0.3 eV (16%). It moved their changes of work function, which depend strongly on the packing, by about 0.14 eV (12%) on average, and by up to 1.6 eV."], "members": [{"member": "R = 1H,1H,2H,2H-perfluorohexyl", "rev-vdW-DF2": -1.61, "r²SCAN+rVV10": -1.84, "optB88-vdW": -1.95, "BEEF-vdW": -1.44}, {"member": "R = pentafluorophenyl", "rev-vdW-DF2": -1.72, "r²SCAN+rVV10": -1.99, "optB88-vdW": -1.98, "BEEF-vdW": -1.47}, {"member": "R = 1H,1H,2H,2H-perfluorodecyl", "rev-vdW-DF2": -1.87, "r²SCAN+rVV10": -2.16, "optB88-vdW": -2.42, "BEEF-vdW": -1.84}], "agreement": {"margin": 0.1, "all methods": {"on_each_member's_sign": {"agree": 3, "disagree": 0}, "on_each_pair's_order": {"agree": 2, "disagree": 0, "too_close_to_tell": 1}}, "r²SCAN+rVV10 against rev-vdW-DF2": {"on_each_member's_sign": {"agree": 3, "disagree": 0}, "on_each_pair's_order": {"agree": 3, "disagree": 0}, "mean_difference": -0.263, "mean_absolute_difference_as_percent_of_the_mean_size": 15.2, "mean_absolute_difference_in_changes_between_members_as_percent_of_their_mean_size": 23.1}, "optB88-vdW against rev-vdW-DF2": {"on_each_member's_sign": {"agree": 3, "disagree": 0}, "on_each_pair's_order": {"agree": 2, "disagree": 0, "too_close_to_tell": 1}, "mean_difference": -0.383, "mean_absolute_difference_as_percent_of_the_mean_size": 22.1, "mean_absolute_difference_in_changes_between_members_as_percent_of_their_mean_size": 111.5}, "BEEF-vdW against rev-vdW-DF2": {"on_each_member's_sign": {"agree": 3, "disagree": 0}, "on_each_pair's_order": {"agree": 2, "disagree": 0, "too_close_to_tell": 1}, "mean_difference": 0.15, "mean_absolute_difference_as_percent_of_the_mean_size": 8.7, "mean_absolute_difference_in_changes_between_members_as_percent_of_their_mean_size": 84.6}}}, {"quantity": "the change of work function, in eV", "methods_and_checks": ["Plane-wave PAW DFT in VASP 6.6.1, at 0 K with no vibrations. rev-vdW-DF2 relaxed the structures, and r²SCAN+rVV10, optB88-vdW and BEEF-vdW are single points on those. These calculations missed our marks against measured monolayers, as their changes of work function are off by 69 to 87%, mostly too negative, and their energies are unchecked. A second, harder search of 55 random layers found a packing over 0.1 eV lower for 3 of them, by up to 0.3 eV (16%). It moved their changes of work function, which depend strongly on the packing, by about 0.14 eV (12%) on average, and by up to 1.6 eV."], "members": [{"member": "R = 1H,1H,2H,2H-perfluorohexyl", "rev-vdW-DF2": 1.41, "r²SCAN+rVV10": 1.59, "optB88-vdW": 1.45, "BEEF-vdW": 1.53}, {"member": "R = pentafluorophenyl", "rev-vdW-DF2": 1.86, "r²SCAN+rVV10": 2.01, "optB88-vdW": 1.91, "BEEF-vdW": 2.01}, {"member": "R = 1H,1H,2H,2H-perfluorodecyl", "rev-vdW-DF2": 1.51, "r²SCAN+rVV10": 1.68, "optB88-vdW": 1.54, "BEEF-vdW": 1.64}], "agreement": {"margin": 0.3, "all methods": {"on_each_member's_sign": {"agree": 3, "disagree": 0}, "on_each_pair's_order": {"agree": 2, "disagree": 0, "too_close_to_tell": 1}}, "r²SCAN+rVV10 against rev-vdW-DF2": {"on_each_member's_sign": {"agree": 3, "disagree": 0}, "on_each_pair's_order": {"agree": 2, "disagree": 0, "too_close_to_tell": 1}, "mean_difference": 0.167, "mean_absolute_difference_as_percent_of_the_mean_size": 10.5, "mean_absolute_difference_in_changes_between_members_as_percent_of_their_mean_size": 6.7}, "optB88-vdW against rev-vdW-DF2": {"on_each_member's_sign": {"agree": 3, "disagree": 0}, "on_each_pair's_order": {"agree": 2, "disagree": 0, "too_close_to_tell": 1}, "mean_difference": 0.04, "mean_absolute_difference_as_percent_of_the_mean_size": 2.5, "mean_absolute_difference_in_changes_between_members_as_percent_of_their_mean_size": 4.4}, "BEEF-vdW against rev-vdW-DF2": {"on_each_member's_sign": {"agree": 3, "disagree": 0}, "on_each_pair's_order": {"agree": 2, "disagree": 0, "too_close_to_tell": 1}, "mean_difference": 0.133, "mean_absolute_difference_as_percent_of_the_mean_size": 8.4, "mean_absolute_difference_in_changes_between_members_as_percent_of_their_mean_size": 6.7}}}]}